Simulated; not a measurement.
{"formula": "Fr3(B12H12)Cl", "space_group": "R-3m", "property": "orbital make-up of the electronic states", "method": {"name": "r²SCAN, with Löwdin's projections of the states", "program": "our DFT code", "known_error": "In our tests on 61 crystals, our DFT code and VASP agreed within 0.05 eV on a centre and 1 point on a share nine times in ten, but another choice of orbitals often changes a share by 10 to 60% of itself, and typically moves a centre by 0.1 eV, or by 0.3 for an early metal's d and 0.7 for a metal's p."}, "notes": ["Our DFT code projects the states on free atoms' orbitals, made orthogonal by Löwdin's method, and our own script averages over energy, so counts and shares are approximate.", "A shell's centre is the mean energy of the middle 80% of its filled states, over all its element's atoms, and its marks are the means around their 10% and 90% points. Its count includes its share of the bonds, so a formally empty shell has one too.", "Energies are from the valence-band top, and states are counted down to −12 eV, or −17 for B 2p and Cl 3p. A shell may have gaps between its marks, so its centre is a mean and needn't be a level. Weight in a distant band can pull a mark far out, and the centre too.", "The shares of the highest filled and the lowest empty state are means over any states that are degenerate with them. Those within 0.3 eV can differ, since a flatter band nearby can outweigh that state.", "The values leave out spin–orbit coupling.", "The remaining notes are on the crystal's structure and ground state.", "Nearly all the compounds of Fr from which the hull is built are copies of like elements' compounds, so a missing competing phase is likelier than usual.", "The gap in r²SCAN is typically 20 to 30% too narrow, by our tests."], "caution": "Some of these results are doubtful; see the notes after them.", "structure": {"cell": {"a": 10.53, "c": 12.008}, "sites": [["Fr", "9d", 0.5, 0, 0.5], ["B", "18h", 0.0562, 0.9438, 0.3882], ["B", "18h", 0.0909, 0.9091, 0.5265], ["H", "18h", 0.0965, 0.9035, 0.3097], ["H", "18h", 0.1554, 0.8446, 0.5462], ["Cl", "3a", 0, 0, 0]], "relaxed_in": "r²SCAN", "starting_structure": "a guess, made by putting other elements into another crystal's structure, with its cell estimated from like compounds, by learned potentials and a fit to DFT's volumes"}, "values": {"filled_shells": {"B 2p": {"electrons_per_atom": 2.4, "centre_eV": null, "lower_mark_eV": null, "upper_mark_eV": -0.5}, "H 1s": {"electrons_per_atom": 1.0, "centre_eV": -2.87, "lower_mark_eV": -6.2, "upper_mark_eV": -0.7}, "Cl 3p": {"electrons_per_atom": 5.8, "centre_eV": -0.2, "lower_mark_eV": -0.5, "upper_mark_eV": 0.0}}, "shares_within_0.3_eV_of_the_valence_band_top_percent": {"Cl 3p": 91, "B 2p": 3, "H 1s": 1, "the rest": 4}, "shares_within_0.3_eV_of_the_conduction_band_bottom_percent": {"H 1s": 9, "B 2p": 7, "the rest": 84}, "shares_of_the_highest_filled_state_percent": {"Cl 3p": 93, "B 2p": 2, "H 1s": 1, "the rest": 4}, "shares_of_the_lowest_empty_state_percent": {"H 1s": 8, "B 2p": 7, "the rest": 85}}, "ground_state": {"method": "r²SCAN", "program": "our DFT code", "energy_above_hull_meV_per_atom": 0, "magnetic_order": "none"}, "notes_on_the_results": {"notes": ["Part of B 2p lies far down, among the s bands, which pull its lower mark down to −8.2 eV, and can pull its centre too, which comes out at −2.65 eV, so neither is given as a value.", "The rest of the states lies in shells that aren't named, such as most elements' outer s, or in no orbital, as between the atoms. At the conduction-band bottom it is so large that the named shells are a poor description. Most metals' empty p shells aren't projected on, so their neighbours' counts and shares take in part of that weight."]}, "run_times": {"this_property": ["Our DFT code, r²SCAN single point with density of states (28 atoms, 4×4×4 k-mesh, 8×8×8 k-mesh for the density of states): 37 s on 16 vCPUs (Intel Xeon)."]}}